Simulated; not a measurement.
{"formula": "La3ScP5", "space_group": "P6_3/mcm", "property": "plasma frequency and Fermi velocity", "method": {"name": "r²SCAN", "program": "The DFT code and BoltzTraP2 26.3.1", "known_error": "In our tests on 28 metals, its plasma frequencies missed the measured ones by 13% in the median and were mostly too high, most of all in the magnets Fe and FeSn, at 1.7 and 2.6 times the measured."}, "notes": ["BoltzTraP2 interpolated the bands from 2070 irreducible k-points. The sums over the Fermi surface are at 300 K, without spin–orbit coupling. The plasma frequency is Drude's, unscreened. All electrons are taken to have one mean free path λ, which isn't calculated. Correlations that make electrons heavier are left out."], "structure": {"cell": {"a": 8.839, "c": 5.909}, "sites": [["La", "6g", 0.3815, 0, 0.25], ["Sc", "2b", 0, 0, 0], ["P", "4d", "1/3", "2/3", 0], ["P", "6g", 0.7513, 0, 0.25]], "relaxed_in": "r²SCAN", "starting_structure": "a guess, made by putting other elements into another crystal's structure, and relaxing or resizing it with learned potentials"}, "values": {"plasma_frequency_eV": 4.0, "rms_fermi_velocity_1e5_m_per_s": 7.0, "resistivity_times_mean_free_path_1e-16_ohm_m2": 23.1, "lowest_plasma_frequency_eV": 2.43, "highest_plasma_frequency_eV": 6.01, "resistivity_times_mean_free_path_along_best_axis_1e-16_ohm_m2": 11.1, "resistivity_times_mean_free_path_along_worst_axis_1e-16_ohm_m2": 50.6}, "ground_state": {"method": "r²SCAN", "program": "dft", "energy_above_hull_meV_per_atom": 167, "magnetic_order": "none"}, "notes_on_the_results": {"notes": ["The plasma frequency is 2.43 eV in the ab plane and 6.01 along c, with a root mean square of 4.00. On their own k-mesh, these sums have 0.28 states per eV and atom at the Fermi level.", "The resistivity times λ is 50.6 × 10⁻¹⁶ Ω m² in the ab plane and 11.1 along c, with a harmonic mean of 23.1."]}, "run_times": {"this_property": ["r²SCAN single point with band energies, 12 runs (18 atoms, 175 k-points): from 13 s (bands at 30 k-points) to 71 s (bands at 1,035 k-points) on 16 vCPUs (AMD EPYC), summing to 8.0 min.", "BoltzTraP2, band interpolation and Boltzmann transport, 6 runs (18 atoms, 6 bands): from 4 s (30 irreducible k-points) to 46 s (2,070 irreducible k-points) on 4 vCPUs (AMD EPYC), summing to 74 s.", "Together these used 2.2 vCPU-hours."]}}